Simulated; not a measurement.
{"series": "Pairs of Al on a site of Ti with a defect on a site of O in anatase TiO2, at the charge +1", "what_changes": "the partner", "about": "These values are gathered from the members' own records, and the series may have further members that aren't given here. A pair of members is compared in the methods that have both. The methods disagree on it if two put it in opposite orders, each by more than any stated margin, and it's otherwise too close to tell if one is within that margin. Signs are counted likewise. A percentage is null where the mean size is within the margin. Agreement between methods doesn't show that they're right.", "quantities": [{"quantity": "the relaxation volume with the Fermi level tied to the conduction band's edge, in Å³", "methods_and_checks": ["Plane-wave PAW DFT, from supercells' stresses, with each method on its own lattice. Against measurements, and as a share of their mean size, HSE06 missed the volumes of 12 dopants in Si, Ge, GaAs and diamond by 20% on average, the pressure shifts of 16 levels in Si, Ge, GaAs and InP by 19%, and the traceless dipoles of 6 defects in Si and diamond by 26%, with every clear sign right. Most of those levels' shifts are largely the band's own. No other host was checked, and so no oxide or nitride."], "members": [{"member": "N on a site of O", "HSE06": 8.8, "DD-r²SCAN": 8.5, "r²SCAN": 8.5}, {"member": "a vacancy of O", "HSE06": 4.7, "DD-r²SCAN": 3.3, "r²SCAN": 3.0}], "agreement": {"margin": 0.7, "all methods": {"on_each_member's_sign": {"agree": 2, "disagree": 0}, "on_each_pair's_order": {"agree": 1, "disagree": 0}}, "DD-r²SCAN against HSE06": {"on_each_member's_sign": {"agree": 2, "disagree": 0}, "on_each_pair's_order": {"agree": 1, "disagree": 0}, "mean_difference": -0.85, "mean_absolute_difference_as_percent_of_the_mean_size": 12.6, "mean_absolute_difference_in_changes_between_members_as_percent_of_their_mean_size": 26.8}, "r²SCAN against HSE06": {"on_each_member's_sign": {"agree": 2, "disagree": 0}, "on_each_pair's_order": {"agree": 1, "disagree": 0}, "mean_difference": -1.0, "mean_absolute_difference_as_percent_of_the_mean_size": 14.8, "mean_absolute_difference_in_changes_between_members_as_percent_of_their_mean_size": 34.1}}}]}